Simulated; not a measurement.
{"formula": "GePS", "space_group": "Pnna", "property": "band gap", "method": {"name": "HSE06, without phonons or spin–orbit coupling, but for the values that name the coupling", "program": "dft", "known_error": "In our tests on 150 semiconductors to which it gave 1 to 4 eV, HSE06 missed the measured gap by 0.3 eV on average, and was up to about 1 eV too narrow in ionic ones."}, "notes": ["HSE06's band edges were sought on its k-mesh, at points where the ground state's bands lie at or near their edges, and where its own levels pointed to a narrower gap. So a place that symmetry doesn't fix is usually taken from those bands, and is only rough.", "Coordinates of k are in the reciprocal axes of the conventional cell."], "structure": {"cell": {"a": 4.857, "b": 9.742, "c": 11.387}, "sites": [["Ge", "4c", 0.25, 0, 0.2337], ["Ge", "4d", 0.701, 0.25, 0.25], ["P", "8e", 0.0892, 0.5808, 0.8665], ["S", "8e", 0.0759, 0.6569, 0.3862]], "relaxed_in": "r²SCAN+rVV10", "starting_structure": "a guess, made by putting other elements into another crystal's structure, and relaxing or resizing it with learned potentials"}, "values": {"band_gap_eV": 2.49, "gap_type": "indirect", "valence_top_at": "near k = (0.33, 0, 0)", "conduction_bottom_at": "near k = (0.06, 0, 0)", "least_direct_gap_eV": 2.67, "least_direct_gap_at": "near k = (0.28, 0, 0)", "band_gap_with_spin_orbit_eV": 2.49}, "ground_state": {"method": "r²SCAN+rVV10", "program": "dft", "energy_above_hull_meV_per_atom": 0, "band_gap_eV": 1.93, "magnetic_order": "none"}, "notes_on_the_results": {"notes": ["Spin–orbit coupling doesn't change the gap in r²SCAN on this structure, and so is taken not to change HSE06's."]}, "run_times": {"this_property": ["HSE06 single point with band energies (24 atoms, 20 k-points, bands at 10 k-points): 50 s on 32 vCPUs (AMD EPYC).", "r²SCAN single point (24 atoms, 16 k-points): 9 s on 4 vCPUs (AMD EPYC).", "r²SCAN single point (24 atoms, 72 k-points): 10 s on 16 vCPUs (AMD EPYC).", "r²SCAN single point with band energies, 2 runs (24 atoms, 16 k-points): 10 s (bands at 28 k-points) and 17 s (bands at 59 k-points) on 16 vCPUs (AMD EPYC).", "r²SCAN single point with band energies (24 atoms, 16 k-points, bands at 7 k-points): 15 s on 4 vCPUs (AMD EPYC).", "r²SCAN+SOC single point with band energies (24 atoms, 16 k-points, with a search for the band edges over many further k-points): 27 s on 16 vCPUs (AMD EPYC).", "Together these used 45 vCPU-minutes.", "Of these, the runs added for a study of the band edges with spin–orbit coupling (methods run: r²SCAN, r²SCAN+SOC) used 19 vCPU-minutes.", "A calculation may also rest on runs that weren't added for it."]}}